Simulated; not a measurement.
{"formula": "LaNi9Ge2", "space_group": "I4_1/amd", "property": "orbital make-up of the electronic states", "method": {"name": "r²SCAN, with Löwdin's projections of the states", "program": "our DFT code", "known_error": "In our tests on 61 crystals, our DFT code and VASP agreed within 0.05 eV on a centre and 1 point on a share nine times in ten, but another choice of orbitals often changes a share by 10 to 60% of itself, and typically moves a centre by 0.1 eV, or by 0.3 for an early metal's d and 0.7 for a metal's p."}, "notes": ["Our DFT code projects the states on free atoms' orbitals, made orthogonal by Löwdin's method, and our own script averages over energy, so counts and shares are approximate.", "A shell's centre is the mean energy of the middle 80% of its filled states, over all its element's atoms, and its marks are the means around their 10% and 90% points. Its count includes its share of the bonds, so a formally empty shell has one too.", "Energies are from the Fermi level, and states are counted down to −12 eV, or −17 for La 5d, Ge 4s and Ge 4p. A shell may have gaps between its marks, so its centre is a mean and needn't be a level. Weight in a distant band can pull a mark far out, and the centre too.", "Densities of states are of both spins, and are converged to about 5%, except beside narrow peaks and in dips. Those at the Fermi level are averaged over about 0.1 eV, so beside a steep edge they take in its tail.", "The rest of the states lies in shells that aren't named, such as most elements' outer s, or in no orbital, as between the atoms. Most metals' empty p shells aren't projected on, so their neighbours' counts and shares take in part of that weight.", "The d shell of La is wide enough to take in part of the neighbours' states, so its weight in the filled states and at the Fermi level can be too high.", "The f shell of La is empty in the free atom, so its count is mixed in from other states, and its weight in the filled states and at the Fermi level depends much on the projection."], "structure": {"origin_choice": 2, "cell": {"a": 9.899, "c": 6.258}, "sites": [["La", "4a", 0, 0.75, 0.125], ["Ni", "4b", 0, 0.25, 0.375], ["Ni", "32i", 0.1255, 0.0434, 0.1861], ["Ge", "8d", 0, 0, 0.5]], "relaxed_in": "r²SCAN", "starting_structure": "a guess, made by putting other elements into another crystal's structure, and relaxing or resizing it with learned potentials"}, "values": {"filled_shells": {"La 5d": {"electrons_per_atom": 2.4, "centre_eV": -2.81, "lower_mark_eV": -6.1, "upper_mark_eV": -0.8}, "La 4f": {"electrons_per_atom": 0.2, "centre_eV": -1.81, "lower_mark_eV": -3.9, "upper_mark_eV": -0.4}, "Ni 3d": {"electrons_per_atom": 8.9, "centre_eV": -1.84, "lower_mark_eV": -3.6, "upper_mark_eV": -0.5}, "Ge 4s": {"electrons_per_atom": 1.4, "centre_eV": -9.99, "lower_mark_eV": -11.3, "upper_mark_eV": -4.3}, "Ge 4p": {"electrons_per_atom": 3.1, "centre_eV": -4.65, "lower_mark_eV": -6.7, "upper_mark_eV": -1.9}}, "states_at_the_fermi_level_per_eV_per_atom": 0.58, "mean_states_per_eV_per_atom_in_ranges_from_the_fermi_level": {"−1.5 to 0 eV": 2.01, "−0.3 to 0 eV": 1.2, "0 to 0.3 eV": 0.46, "0 to 1.5 eV": 0.56}, "shares_at_the_fermi_level_percent": {"Ni 3d": 79, "Ge 4p": 5, "La 5d": 3, "Ge 4s": 2, "La 4f": 1, "the rest": 10}, "states_at_the_fermi_level_per_eV_per_atom_of_its_element": {"La 5d": 0.24, "La 4f": 0.039, "Ni 3d": 0.61, "Ge 4s": 0.055, "Ge 4p": 0.16}}, "ground_state": {"method": "r²SCAN", "program": "our DFT code", "energy_above_hull_meV_per_atom": 8, "magnetic_order": "none"}, "notes_on_the_results": {"notes": ["Within 1.5 eV of the Fermi level the density of states, per eV and atom and averaged over about 0.1 eV, is highest (2.74) at −1.05 eV. Within 1.5 eV of the Fermi level it is lowest (0.42) at the upper end of that range."]}, "run_times": {"this_property": ["Our DFT code, r²SCAN single point with density of states (24 atoms, 7×7×7 k-mesh, 13×13×13 k-mesh for the density of states): 4.5 min on 16 vCPUs (Intel Xeon)."]}}